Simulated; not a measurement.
{"film": "amorphous In–Ga–Sn oxide (In:Ga:Sn = 1:1:1)", "defect": "an oxygen vacancy", "series": "Oxygen vacancies in amorphous In–Ga–Sn oxide (In:Ga:Sn = 1:1:1), from site to site", "method": "Plane-wave PAW DFT in our DFT code, at the one k-point (¼, ¼, ¼) and at the film's own fixed lattice. r²SCAN found the structures, with the middle of a smooth cutoff at 330 eV in the searches and then at 540 eV. HSE06, DD-PBE0 and HISS are single points at those structures, at 510 eV. DD-PBE0 has 1/ε∞ = 0.269 of exact exchange, by the film's calculated ε∞, and HISS is a double range-separated hybrid. An even number of electrons was relaxed without spin, and then tested for a lower magnetic state in r²SCAN, but in the hybrids only at saddles with a narrow gap. \"HSE06, relaxed\" is no single point, but has each structure converged again in HSE06. At each charge DFT relaxed starting structures about the site, and for a full shell that stayed there a learned potential proposed more. The lowest form at the site was taken, which needn't be the lowest in the cell. Where hops were searched, it then settled, step by step, into any lower minimum that it reaches with its electrons kept, either over less than 0.2 eV or, if that minimum is no hop away, by a way no higher than its lowest hop. Values are for the settled form unless they say otherwise. A vacancy lies at that O site of the perfect film which is left over when all O are matched to those by the least movement, so it can move while trapped electrons stay on some of the same metals. An ionised one often settles at another site, and its main level then includes that move. Annealing, which wasn't done, would let an ionised one find lower sites and the glass close up further about it, and so raise its levels. Where no other start held two electrons, some moved metals or an O by 1 to 3 Å to make room for them, and how fast such a form arises is unknown. A hop moves an O or H by over 1.5 Å to another site, or changes what an H is bonded to. It keeps any trapped electrons at every minimum and saddle on its way, and in r²SCAN has a barrier back of at least 0.15 eV. Its barrier is r²SCAN's highest saddle over the start, with no zero-point energy or correction for images. Where it has several, those within 0.1 eV of that one were tested too, and some lower ones, as where its prefactor is large. Its rate adds the waiting time over any of them that lengthens the wait by a quarter or more in some method. An untested one may still be the slowest. A rate is along that one way, and counts no time in any minimum but the start. A hop's end may fall further. A single hop may be undone, so these aren't the activation energies of diffusion. Climbing-image nudged elastic bands (NEBs) ran towards the likeliest neighbouring minima. A saddle was sought at each hump, and any that converged was relaxed down both sides, until saddles, or NEBs with no hump, joined the two ends, or a few rounds had run. The lowest hops found are given, with each sort of end in turn. Rates are from harmonic transition-state theory with quantum modes and no thermal expansion, times Skodje and Truhlar's tunnelling factor for a parabolic barrier. A prefactor is one saddle's rate divided by exp(−barrier/kT), so it includes the zero-point energy, which the barrier leaves out. Every method's rate has r²SCAN's prefactor, in which any other mode within 15 cm⁻¹ of zero counts as 15. The modes are the whole cell's, at the lower cutoff. Structures and charges are r²SCAN's. A metal counts as bonded to O and to H within 2.65 and 2.45 Å for In, 2.35 and 2.2 Å for Ga and 2.6 and 2.35 Å for Sn. A bond to O is broken or made if it passes that by 0.15 Å on both sides. Coordinates are in Å from the O, the vacant site, the H or the middle of two H.", "film's_making": "The film is modelled by 6 cubic and periodic cells of 152 atoms, with no surface and no hydrogen of their own. They're fully oxidised (In at +3, Ga at +3, Sn at +4), so no cation dopes them, and they have no carriers. A learned potential cooled each from a melt, at 30 K/ps from 1,900 to 700 K, at no pressure. Its cations began mixed at random, and cells so small can't show whether they would separate. r²SCAN relaxed the cells to zero pressure, though a cube keeps a shear stress, mostly of 1 to 2 GPa, and aged them: it put a vacancy (neutral, and +2) or a proton at each O, or a hydride beside each metal atom, relaxed, undid that and relaxed again, and kept forms that were over 0.04 eV lower with no O–O or metal–metal bond. A wider search can still find lower ones. A sputtered or ALD film isn't made so, and its structure may differ.", "known_errors": "A random sample of defects was repeated, across some tens of amorphous oxides of In or Sn with various other cations. At the same structures, 55 r²SCAN barriers differed in VASP by 0.04 eV (root mean square; 5% of their mean). Against the RPA at the same structures, 227 barriers differed by 14% of their mean in r²SCAN, 8% in HSE06, 7% in DD-PBE0 and 18% in HISS (root mean squares). On average r²SCAN's were 7% lower, and HISS's 7% higher. The following tests are of the same methods in amorphous In–Ga–Zn oxides, and not in this film. At 34 sites r²SCAN's search was repeated with twice the effort and another seed. Of their 50 lowest barriers, 37 stayed within 0.05 eV. The rest moved by a median of 24%, and three several-fold, mostly as the defect began in another form. At the full cutoff and with opposite finite differences, 12 hops' r²SCAN prefactors moved by 0.08 of a decade (root mean square; 20%), but the harmonic approximation itself wasn't tested. Converged again in cells eight times as large, in r²SCAN at the lower cutoff, 61 barriers moved by 0.10 eV (root mean square; 12% of their mean), and most where the defect rearranges the film widely. Nine more had saddles whose filled level lay over r²SCAN's conduction edge or within 0.3 eV of it, and at least four of those ionised. Even with their electrons kept at the defect, the nine fell by 25% on average (17% in HSE06 at those structures), and two by over 75%. ", "lab_check": "Nothing that this method gives for defects in this film has been checked against measurements. Against six measured amorphous oxides with Sn or Mg, HSE06's gaps were on average 31% too narrow, and HISS's and DD-PBE0's 12 and 15% off (root mean squares). What follows is of the same method in oxides of In, Ga and Zn alone. We found no measured barrier or rate that is known to be this defect's, so these values are unchecked. Models of films' anneals and transistors' drift that were built on like calculations have missed their tests against measurements.", "cell": {"atoms": "In19 Ga19 Sn19 O95", "side_Å": 12.44, "film's_density_g/cm³": 6.24}, "site": "cell 5, site 81 (In2GaSn), an O that was chosen at random, apart from its cell's others", "charges": [{"charge": "+2", "start": {"vacant_O_site_in_the_perfect_film": {"its_metals_(and_how_many_O_each_has)": "Sn at 2.01 Å (6 O), Ga at 2.14 Å (5 O), In at 2.20 Å (5 O), In at 2.20 Å (6 O)", "Bader_charge_e": -1.31, "electron's_potential_energy_over_the_mean_at_O_eV": -0.31}}, "search": "12 relaxations at neighbouring places, 12 NEBs and 14 saddles", "hops": [{"hop": "the vacancy moves", "saddles_on_the_way": 2, "film's_change": {"furthest_move": "O by 2.35 Å", "move_over_0.5_Å": "4 O", "bonds_broken": "2 In–O and 2 Sn–O", "bonds_made": "4 In–O, 1 Ga–O and 1 Sn–O"}, "saddle": {"its_unstable_mode_moves_most": "O", "moving_O's_metals": "Sn at 1.99 Å (5 O), Sn at 2.09 Å (6 O)", "atoms_within_3.5_Å_of_the_moving_O_xyz": "O 0.00 0.00 0.00; Sn -1.16 0.52 -1.54; Sn 1.95 -0.18 0.74; O 0.74 0.09 2.44; O 0.42 1.70 -2.03; In -0.76 1.46 2.21; O -1.28 -1.50 -2.01; O 1.92 -2.08 -0.18; Sn 0.40 -2.47 -1.36; O -2.61 1.13 1.32; O 1.39 -1.15 -2.78; O 3.20 0.51 -0.75", "imaginary_wavenumber_cm⁻¹": 118}, "end": {"metals_about_the_emptied_site": "Sn3"}, "end_over_the_start_eV": {"r²SCAN": 0.02, "HSE06": 0.13, "DD-PBE0": 0.15, "HISS": 0.3, "HSE06, relaxed": 0.14}, "barrier_eV": {"r²SCAN": 0.38, "HSE06": 0.48, "DD-PBE0": 0.49, "HISS": 0.62, "HSE06, relaxed": 0.47}, "barrier's_range_across_methods": {"eV": 0.24, "percent_of_their_mean": 49}, "zero-point_change_eV": -0.05, "other_saddles_that_slow_it": [{"over_r²SCAN's_highest_eV": {"r²SCAN": -0.1, "HSE06": -0.17, "DD-PBE0": -0.18, "HISS": -0.24}, "imaginary_wavenumber_cm⁻¹": 72, "zero-point_change_eV": -0.02, "prefactor_THz": {"100 °C": 5.1, "250 °C": 4.8, "400 °C": 4.7}}], "rates": {"100 °C": {"prefactor_THz": 16.0, "log10_of_the_rate_per_second": {"r²SCAN": 8.0, "HSE06": 6.7, "DD-PBE0": 6.5, "HISS": 4.9, "HSE06, relaxed": 6.8}, "range_in_decades": 3.2}, "250 °C": {"prefactor_THz": 13.0, "log10_of_the_rate_per_second": {"r²SCAN": 9.3, "HSE06": 8.5, "DD-PBE0": 8.3, "HISS": 7.2, "HSE06, relaxed": 8.6}, "range_in_decades": 2.2}, "400 °C": {"prefactor_THz": 12.0, "log10_of_the_rate_per_second": {"r²SCAN": 10.1, "HSE06": 9.4, "DD-PBE0": 9.3, "HISS": 8.4, "HSE06, relaxed": 9.5}, "range_in_decades": 1.6}}, "notes": ["Its rates count the other saddle given too, while the barrier and the prefactor beside them are those of r²SCAN's highest alone. A height over it is from single points at both saddles, as the search left them, with spin tested only at a narrow gap. Relaxed HSE06 takes HSE06's."]}, {"hop": "the vacancy moves", "saddles_on_the_way": 1, "film's_change": {"furthest_move": "O by 1.74 Å", "move_over_0.5_Å": "1 O", "bonds_broken": "1 In–O", "bonds_made": "1 In–O"}, "saddle": {"its_unstable_mode_moves_most": "O", "moving_O's_metals": "Sn at 1.91 Å (5 O), In at 1.95 Å (4 O)", "atoms_within_3.5_Å_of_the_moving_O_xyz": "O 0.00 0.00 0.00; Sn -0.57 -0.38 1.78; In 0.37 0.73 -1.77; O -0.74 -2.46 0.94; O -2.34 0.52 1.48; O 2.27 0.02 -1.83; O 2.09 -2.13 0.11; In 2.98 -0.28 0.19; O 0.47 1.08 2.83; O 0.39 2.74 -1.43; O 0.86 -1.49 2.63; O 2.61 1.78 0.55", "imaginary_wavenumber_cm⁻¹": 146}, "end": {"metals_about_the_emptied_site": "In2Sn2"}, "end_over_the_start_eV": {"r²SCAN": 0.45, "HSE06": 0.39, "DD-PBE0": 0.38, "HISS": 0.28, "HSE06, relaxed": 0.38}, "barrier_eV": {"r²SCAN": 0.66, "HSE06": 0.58, "DD-PBE0": 0.56, "HISS": 0.44, "HSE06, relaxed": 0.56}, "barrier's_range_across_methods": {"eV": 0.23, "percent_of_their_mean": 40}, "zero-point_change_eV": 0.02, "rates": {"100 °C": {"prefactor_THz": 3.0, "log10_of_the_rate_per_second": {"r²SCAN": 3.5, "HSE06": 4.7, "DD-PBE0": 4.9, "HISS": 6.6, "HSE06, relaxed": 4.8}, "range_in_decades": 3.0}, "250 °C": {"prefactor_THz": 3.5, "log10_of_the_rate_per_second": {"r²SCAN": 6.2, "HSE06": 7.0, "DD-PBE0": 7.2, "HISS": 8.3, "HSE06, relaxed": 7.1}, "range_in_decades": 2.2}, "400 °C": {"prefactor_THz": 3.8, "log10_of_the_rate_per_second": {"r²SCAN": 7.6, "HSE06": 8.3, "DD-PBE0": 8.4, "HISS": 9.3, "HSE06, relaxed": 8.4}, "range_in_decades": 1.7}}}, {"hop": "the vacancy moves", "saddles_on_the_way": 1, "film's_change": {"furthest_move": "O by 2.21 Å", "move_over_0.5_Å": "4 O, 1 Ga and 2 In", "bonds_broken": "2 In–O and 1 Sn–O", "bonds_made": "3 In–O and 1 Ga–O"}, "saddle": {"its_unstable_mode_moves_most": "O", "moving_O's_metals": "Ga at 1.82 Å (5 O), Sn at 1.94 Å (5 O)", "atoms_within_3.5_Å_of_the_moving_O_xyz": "O 0.00 0.00 0.00; Ga 1.59 0.85 0.23; Sn -1.05 -1.60 -0.32; O 0.74 2.55 -0.49; O 0.16 -2.65 0.94; O 2.62 -1.00 0.45; O -2.79 -0.62 -0.19; O 2.48 0.82 -1.46; O -1.60 -1.35 -2.34; In 2.59 -1.32 -1.64; In -0.19 -0.41 -3.43; O -2.30 2.33 -1.15; O 0.61 1.17 3.23", "imaginary_wavenumber_cm⁻¹": 105}, "end": {"metals_about_the_emptied_site": "InGaSn"}, "end_over_the_start_eV": {"r²SCAN": 0.08, "HSE06": 0.08, "DD-PBE0": 0.09, "HISS": 0.18, "HSE06, relaxed": 0.09}, "barrier_eV": {"r²SCAN": 0.72, "HSE06": 0.73, "DD-PBE0": 0.75, "HISS": 0.85, "HSE06, relaxed": 0.74}, "barrier's_range_across_methods": {"eV": 0.12, "percent_of_their_mean": 16}, "zero-point_change_eV": -0.01, "rates": {"100 °C": {"prefactor_THz": 2.1, "log10_of_the_rate_per_second": {"r²SCAN": 2.5, "HSE06": 2.4, "DD-PBE0": 2.2, "HISS": 0.9, "HSE06, relaxed": 2.3}, "range_in_decades": 1.6}, "250 °C": {"prefactor_THz": 2.0, "log10_of_the_rate_per_second": {"r²SCAN": 5.3, "HSE06": 5.2, "DD-PBE0": 5.1, "HISS": 4.1, "HSE06, relaxed": 5.2}, "range_in_decades": 1.2}, "400 °C": {"prefactor_THz": 1.9, "log10_of_the_rate_per_second": {"r²SCAN": 6.9, "HSE06": 6.8, "DD-PBE0": 6.7, "HISS": 6.0, "HSE06, relaxed": 6.7}, "range_in_decades": 0.9}}}]}, {"charge": "0", "start": {"vacant_O_site_in_the_perfect_film,_which_isn't_the_chosen_one": {"its_metals_(and_how_many_O_each_has)": "Sn at 2.04 Å (6 O), Sn at 2.05 Å (6 O), Sn at 2.09 Å (6 O)", "Bader_charge_e": -1.28, "electron's_potential_energy_over_the_mean_at_O_eV": -0.27}, "trapped_electrons": {"of_the_highest_filled_level": "Sn with 3 O has 38% (and gains 1.06 e)"}}, "search": "21 relaxations at neighbouring places, 25 NEBs and 25 saddles", "ionising": "It can give electrons to the conduction band. In r²SCAN the lowest such way found has its top 0.66 eV over the start. That is only an upper bound, and has no rate, since the band lies well over its true edge at this k-point. That way is lower than any hop that was found at this charge, so in r²SCAN it would probably ionise first.", "hops": [{"hop": "the vacancy moves", "saddles_on_the_way": 2, "film's_change": {"furthest_move": "O by 2.30 Å", "move_over_0.5_Å": "4 O, 1 In and 1 Sn", "bonds_broken": "1 In–O, 1 Ga–O and 3 Sn–O", "bonds_made": "2 In–O, 1 Ga–O and 3 Sn–O"}, "saddle": {"its_unstable_mode_moves_most": "O", "moving_O's_metals": "Sn at 1.95 Å (5 O), Sn at 2.01 Å (5 O)", "atoms_within_3.5_Å_of_the_moving_O_xyz": "O 0.00 0.00 0.00; Sn 0.01 1.93 -0.27; Sn 1.51 -1.30 -0.20; Sn -1.07 -0.72 -2.47; O 0.44 -2.61 1.01; O -0.70 1.73 -2.31; O 2.56 0.00 -1.61; O -1.75 -0.74 2.43; In -1.68 -2.39 1.05; O 2.93 -0.78 1.08; O -2.11 -2.16 -1.13; O 1.57 2.55 1.27; O -2.79 0.22 -1.76; O -1.75 2.87 -0.18; O 1.56 2.74 -1.21", "imaginary_wavenumber_cm⁻¹": 130}, "end": {"trapped_electrons": {"of_the_highest_filled_level": "Sn with 5 O has 22% (and gains 0.80 e), Sn with 5 O has 11% (and gains 0.38 e)", "closest_of_those_metals": "Sn–Sn at 3.10 Å, against 3.74 in the perfect film"}, "metals_about_the_emptied_site": "Sn3"}, "end_over_the_start_eV": {"r²SCAN": 0.67, "HSE06": 0.78, "DD-PBE0": 0.8, "HISS": 0.95, "HSE06, relaxed": 0.76}, "barrier_eV": {"r²SCAN": 1.01, "HSE06": 1.24, "DD-PBE0": 1.35, "HISS": 1.73, "HSE06, relaxed": 1.24}, "barrier's_range_across_methods": {"eV": 0.72, "percent_of_their_mean": 55}, "zero-point_change_eV": -0.09, "rates": {"100 °C": {"prefactor_THz": 1100.0, "log10_of_the_rate_per_second": {"DD-PBE0": -3.2, "HISS": -8.3}, "range_in_decades": 5.1}, "250 °C": {"prefactor_THz": 820.0, "log10_of_the_rate_per_second": {"DD-PBE0": 1.9, "HISS": -1.7}, "range_in_decades": 3.6}, "400 °C": {"prefactor_THz": 710.0, "log10_of_the_rate_per_second": {"DD-PBE0": 4.7, "HISS": 1.9}, "range_in_decades": 2.8}}, "notes": ["At the saddle, in r²SCAN, HSE06 and relaxed HSE06, the highest filled level lies over the conduction edge or within 0.3 eV of it, so in a larger cell the band may take its electrons."]}, {"hop": "the vacancy moves", "saddles_on_the_way": 3, "film's_change": {"furthest_move": "O by 3.06 Å", "move_over_0.5_Å": "9 O", "bonds_broken": "3 In–O, 1 Ga–O and 4 Sn–O", "bonds_made": "1 In–O and 6 Sn–O"}, "saddle": {"its_unstable_mode_moves_most": "O", "moving_O's_metals": "In at 2.09 Å (5 O), Sn at 2.25 Å (6 O), In at 2.54 Å (5 O), In at 2.58 Å (5 O)", "atoms_within_3.5_Å_of_the_moving_O_xyz": "O 0.00 0.00 0.00; In 1.72 1.17 0.17; Sn -1.75 0.61 1.28; In -1.04 1.65 -1.63; In 1.25 -1.96 -1.12; O 0.99 1.65 -1.88; O -2.18 -1.41 0.84; O -2.67 0.68 -0.79; O -0.93 -0.50 2.81; Sn -0.66 -2.32 1.91; O 0.07 -3.23 0.26; O 2.39 0.74 2.16; O 1.20 -1.85 2.56; O -0.34 1.91 2.82", "imaginary_wavenumber_cm⁻¹": 260}, "end": {"trapped_electrons": {"of_the_highest_filled_level": "In with 4 O has 30% (and gains 0.75 e), In with 5 O has 13% (and gains 0.33 e)", "closest_of_those_metals": "In–In at 3.01 Å, against 3.49 in the perfect film"}, "metals_about_the_emptied_site": "In2Sn"}, "end_over_the_start_eV": {"r²SCAN": 0.39, "HSE06": 0.48, "DD-PBE0": 0.51, "HISS": 0.63}, "barrier_eV": {"r²SCAN": 1.41, "HSE06": 1.78, "DD-PBE0": 1.93, "HISS": 2.49, "HSE06, relaxed": 1.74}, "barrier's_range_across_methods": {"eV": 1.08, "percent_of_their_mean": 58}, "zero-point_change_eV": -0.11, "other_saddles_that_slow_it": [{"over_r²SCAN's_highest_eV": {"r²SCAN": -0.3, "HSE06": -0.62, "DD-PBE0": -0.78, "HISS": -1.31}, "imaginary_wavenumber_cm⁻¹": 154, "zero-point_change_eV": -0.01, "prefactor_THz": {"100 °C": 31.0, "250 °C": 33.0, "400 °C": 34.0}}], "rates": {"100 °C": {"prefactor_THz": 5600.0, "log10_of_the_rate_per_second": {"DD-PBE0": -10.4}}, "250 °C": {"prefactor_THz": 4000.0, "log10_of_the_rate_per_second": {"DD-PBE0": -3.0}}, "400 °C": {"prefactor_THz": 3400.0, "log10_of_the_rate_per_second": {"DD-PBE0": 1.1}}}, "notes": ["At the saddle, in r²SCAN, HSE06, HISS and relaxed HSE06, the highest filled level lies over the conduction edge or within 0.3 eV of it, so in a larger cell the band may take its electrons.", "At the end, relaxing in HSE06 led to another structure, with a move of 0.6 Å, so that has no value.", "Its prefactor is unusually large, as the modes are much softer at the saddle. The harmonic rate may be too high.", "Its rates count the other saddle given too, while the barrier and the prefactor beside them are those of r²SCAN's highest alone. A height over it is from single points at both saddles, as the search left them, with spin tested only at a narrow gap."]}], "notes": ["The search went on past any minimum in which its electrons stayed on the same two metals, or in the same lone pair of a Sn, Sb or Ge, and counted that as its own site."]}], "note_on_the_runs": "A run of rough relaxations has up to four, with the time of all and the steps of the longest.", "run_times": ["rough r²SCAN relaxations of a search, in our DFT code, 11 runs (151 atoms): 63 to 1,009 s each on 4 vCPUs (AMD EPYC, AMD EPYC 9755, Intel Xeon).", "rough r²SCAN bands, with their saddles and descents, in our DFT code, 37 runs (151 atoms): 152 to 3,371 s each on 4 vCPUs (AMD EPYC, AMD EPYC 9755, Intel Xeon).", "r²SCAN saddle search and single point, in our DFT code, 6 runs (151 atoms): 197 to 648 s each on 8 vCPUs (AMD EPYC, Intel Xeon).", "single points in HSE06, DD-PBE0, HISS, with the search for lower states, in our DFT code, 10 runs (151 atoms): 35 to 135 s each on one H100.", "HSE06 saddle search and single point, in our DFT code, 5 runs (151 atoms): 27 to 37 s each on one H100.", "r²SCAN relaxation and single point, in our DFT code, 5 runs (151 atoms): 150 to 183 s each on 8 vCPUs (AMD EPYC, Intel Xeon).", "HSE06 relaxation and single point, in our DFT code, 5 runs (151 atoms): 21 to 30 s each on one H100.", "the whole cell's rough r²SCAN force constants, by finite differences, in our DFT code, 9 runs (151 atoms): 125 to 179 s each on one H100.", "single points in r²SCAN, HSE06, DD-PBE0, HISS, with the search for lower states, in our DFT code, 5 runs (151 atoms): 37 to 124 s each on one H100."]}